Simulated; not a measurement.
{"series": "Clusters of 2 atoms on bare TiN(100)", "what_changes": "the metal", "about": "These values are gathered from the members' own records, and the series may have further members that aren't given here. A pair of members is compared in the methods that have both. The methods disagree on it if two put it in opposite orders, each by more than any stated margin, and it's otherwise too close to tell if one is within that margin. Signs are counted likewise. A percentage is null where the mean size is within the margin. Agreement between methods doesn't show that they're right.", "quantities": [{"quantity": "heaped less flat, for the whole cluster (positive if flat is lower), in eV", "methods_and_checks": ["Slab DFT in our DFT code, on the lowest flat and heaped clusters that a search with learned potentials and DFT found. Each semilocal method relaxed those, and any hybrid's or VASP's values are single points. A positive binding is a gain. One that breaks or much stretches a bond of the slab counts as reacted, and is used only where no other was found, or where most clusters react. A cluster is heaped if an atom sits on top of others, or stands over 1.2 Å above one and clearly further from the slab, so an upright one counts. Any other is called flat, and can be tilted, puckered or even three-dimensional. Either may be a saddle. This method missed our own marks against measurements. In r²SCAN+rVV10, dimers' binding on metals had a median error of 47% (0.09 eV; always guessing the measured median gives 34%), too strong in 6 of 14, with the right sign in 10 of 11 changes over 0.1 eV. Lone atoms' binding, nearly all on metals, had a median error of 26% (0.53 eV; always guessing the measured median gives 15%), too strong in 21 of 26, with the right sign in 48 of 62 changes over 0.1 eV. Whether the flat cluster of six is the lower gave the observed wetting in 50 of 59 pairs, and wrongly said 'wets' in 9 and 'does not wet' in 0, while guessing that metals alone are wetted gets 50. No nitride, silica or passivated face was among these. The search can miss a form's lowest cluster, and the slab, its mesh or a sheet's cell can be too small. A search of twice the effort from another seed, on 25 random pairs whose surface mostly stays intact, ended over 0.1 eV lower for 8 of 129 structures and as much higher for 1 (by at most 1.2 eV, or 11% of that one's binding against free atoms). It found 6 forms that the first hadn't, and missed 3. With a denser mesh (and a metal one layer thicker) or a wider sheet, the binding per atom of 12 clusters of four against free atoms moved by at most 0.09 eV (2%). Heaped less flat moved by at most 0.11 eV (10% of its mean size), but for one case whose new search missed the lowest heap, by 2.0 eV."], "members": [{"member": "Ag", "note": "Its own record lists doubts.", "r²SCAN+rVV10": 0.32, "RPBE": 0.03, "PBEsol": 0.17}, {"member": "Au", "note": "Its own record lists doubts.", "r²SCAN+rVV10": 0.81, "RPBE": 0.43, "PBEsol": 0.42}, {"member": "Cu", "r²SCAN+rVV10": 0.48, "RPBE": -0.09, "PBEsol": 0.47}, {"member": "Ir", "r²SCAN+rVV10": 1.18, "RPBE": 0.67, "PBEsol": 1.56}, {"member": "Pt", "note": "Its own record lists doubts.", "r²SCAN+rVV10": 0.76, "RPBE": 0.27, "PBEsol": 0.46}, {"member": "Rh", "r²SCAN+rVV10": 1.85, "RPBE": 1.36, "PBEsol": 2.13}], "agreement": {"margin": 0.05, "all methods": {"on_each_member's_sign": {"agree": 4, "disagree": 1, "too_close_to_tell": 1}, "on_each_pair's_order": {"agree": 11, "disagree": 1, "too_close_to_tell": 3}}, "RPBE against r²SCAN+rVV10": {"on_each_member's_sign": {"agree": 4, "disagree": 1, "too_close_to_tell": 1}, "on_each_pair's_order": {"agree": 13, "disagree": 1, "too_close_to_tell": 1}, "mean_difference": -0.455, "mean_absolute_difference_as_percent_of_the_mean_size": 50.6, "mean_absolute_difference_in_changes_between_members_as_percent_of_their_mean_size": 18.3}, "PBEsol against r²SCAN+rVV10": {"on_each_member's_sign": {"agree": 6, "disagree": 0}, "on_each_pair's_order": {"agree": 12, "disagree": 0, "too_close_to_tell": 3}, "mean_difference": -0.0317, "mean_absolute_difference_as_percent_of_the_mean_size": 28.0, "mean_absolute_difference_in_changes_between_members_as_percent_of_their_mean_size": 58.5}}}, {"quantity": "binding per atom, against lone adatoms, in eV", "methods_and_checks": ["Slab DFT in our DFT code, on the lowest flat and heaped clusters that a search with learned potentials and DFT found. Each semilocal method relaxed those, and any hybrid's or VASP's values are single points. A positive binding is a gain. One that breaks or much stretches a bond of the slab counts as reacted, and is used only where no other was found, or where most clusters react. A cluster is heaped if an atom sits on top of others, or stands over 1.2 Å above one and clearly further from the slab, so an upright one counts. Any other is called flat, and can be tilted, puckered or even three-dimensional. Either may be a saddle. This method missed our own marks against measurements. In r²SCAN+rVV10, dimers' binding on metals had a median error of 47% (0.09 eV; always guessing the measured median gives 34%), too strong in 6 of 14, with the right sign in 10 of 11 changes over 0.1 eV. Lone atoms' binding, nearly all on metals, had a median error of 26% (0.53 eV; always guessing the measured median gives 15%), too strong in 21 of 26, with the right sign in 48 of 62 changes over 0.1 eV. Whether the flat cluster of six is the lower gave the observed wetting in 50 of 59 pairs, and wrongly said 'wets' in 9 and 'does not wet' in 0, while guessing that metals alone are wetted gets 50. No nitride, silica or passivated face was among these. The search can miss a form's lowest cluster, and the slab, its mesh or a sheet's cell can be too small. A search of twice the effort from another seed, on 25 random pairs whose surface mostly stays intact, ended over 0.1 eV lower for 8 of 129 structures and as much higher for 1 (by at most 1.2 eV, or 11% of that one's binding against free atoms). It found 6 forms that the first hadn't, and missed 3. With a denser mesh (and a metal one layer thicker) or a wider sheet, the binding per atom of 12 clusters of four against free atoms moved by at most 0.09 eV (2%). Heaped less flat moved by at most 0.11 eV (10% of its mean size), but for one case whose new search missed the lowest heap, by 2.0 eV."], "members": [{"member": "Ag", "note": "Its own record lists doubts.", "r²SCAN+rVV10": 0.2, "RPBE": 0.11, "PBEsol": 0.22}, {"member": "Al", "r²SCAN+rVV10": 0.4, "RPBE": 0.39, "PBEsol": 0.42}, {"member": "Au", "note": "Its own record lists doubts.", "r²SCAN+rVV10": 0.03, "RPBE": -0.12, "PBEsol": 0.07}, {"member": "Co", "r²SCAN+rVV10": 0.56, "RPBE": 0.64}, {"member": "Cu", "r²SCAN+rVV10": 0.57, "RPBE": 0.37, "PBEsol": 0.59}, {"member": "Fe", "r²SCAN+rVV10": 0.29, "RPBE": 0.53}, {"member": "In", "r²SCAN+rVV10": 0.41, "RPBE": 0.36, "PBEsol": 0.41}, {"member": "Ir", "r²SCAN+rVV10": 0.48, "RPBE": 0.42, "PBEsol": 0.58}, {"member": "Mg", "r²SCAN+rVV10": 0.3, "RPBE": 0.24, "PBEsol": 0.28}, {"member": "Mn", "r²SCAN+rVV10": 0.44, "RPBE": 0.47, "PBEsol": 0.64}, {"member": "Mo", "r²SCAN+rVV10": 1.15, "RPBE": 1.28, "PBEsol": 1.42}, {"member": "Nb", "note": "Its own record lists doubts.", "r²SCAN+rVV10": 1.27, "RPBE": 1.35, "PBEsol": 1.48}, {"member": "Ni", "r²SCAN+rVV10": 0.57, "RPBE": 0.52}, {"member": "Pd", "note": "Its own record lists doubts.", "r²SCAN+rVV10": 0.32, "RPBE": 0.24, "PBEsol": 0.36}, {"member": "Pt", "note": "Its own record lists doubts.", "r²SCAN+rVV10": 0.32, "RPBE": 0.22, "PBEsol": 0.39}, {"member": "Rh", "r²SCAN+rVV10": 0.33, "RPBE": 0.25, "PBEsol": 0.37}, {"member": "Ru", "r²SCAN+rVV10": 0.52, "RPBE": 0.47, "PBEsol": 0.56}, {"member": "Sb", "r²SCAN+rVV10": -0.14, "RPBE": 0.06, "PBEsol": -0.15}, {"member": "Sn", "note": "Its own record lists doubts.", "r²SCAN+rVV10": 0.2, "RPBE": 0.25, "PBEsol": 0.29}, {"member": "Ta", "note": "Its own record lists doubts.", "r²SCAN+rVV10": 1.25, "RPBE": 1.27, "PBEsol": 1.4}, {"member": "Ti", "r²SCAN+rVV10": 0.66, "RPBE": 0.72, "PBEsol": 0.8}, {"member": "W", "r²SCAN+rVV10": 1.38, "RPBE": 1.42, "PBEsol": 1.55}, {"member": "Zn", "note": "Its own record lists doubts.", "r²SCAN+rVV10": 0.21, "PBEsol": 0.19}], "agreement": {"margin": 0.04, "RPBE against r²SCAN+rVV10": {"on_each_member's_sign": {"agree": 20, "disagree": 1, "too_close_to_tell": 1}, "on_each_pair's_order": {"agree": 190, "disagree": 10, "too_close_to_tell": 31}, "mean_difference": -0.00227, "mean_absolute_difference_as_percent_of_the_mean_size": 16.2, "mean_absolute_difference_in_changes_between_members_as_percent_of_their_mean_size": 28.2}, "PBEsol against r²SCAN+rVV10": {"on_each_member's_sign": {"agree": 19, "disagree": 0, "too_close_to_tell": 1}, "on_each_pair's_order": {"agree": 166, "disagree": 2, "too_close_to_tell": 22}, "mean_difference": 0.0785, "mean_absolute_difference_as_percent_of_the_mean_size": 15.8, "mean_absolute_difference_in_changes_between_members_as_percent_of_their_mean_size": 20.7}}}, {"quantity": "energy per atom over the bulk metal, in eV", "methods_and_checks": ["Slab DFT in our DFT code, on the lowest flat and heaped clusters that a search with learned potentials and DFT found. Each semilocal method relaxed those, and any hybrid's or VASP's values are single points. A positive binding is a gain. One that breaks or much stretches a bond of the slab counts as reacted, and is used only where no other was found, or where most clusters react. A cluster is heaped if an atom sits on top of others, or stands over 1.2 Å above one and clearly further from the slab, so an upright one counts. Any other is called flat, and can be tilted, puckered or even three-dimensional. Either may be a saddle. This method missed our own marks against measurements. In r²SCAN+rVV10, dimers' binding on metals had a median error of 47% (0.09 eV; always guessing the measured median gives 34%), too strong in 6 of 14, with the right sign in 10 of 11 changes over 0.1 eV. Lone atoms' binding, nearly all on metals, had a median error of 26% (0.53 eV; always guessing the measured median gives 15%), too strong in 21 of 26, with the right sign in 48 of 62 changes over 0.1 eV. Whether the flat cluster of six is the lower gave the observed wetting in 50 of 59 pairs, and wrongly said 'wets' in 9 and 'does not wet' in 0, while guessing that metals alone are wetted gets 50. No nitride, silica or passivated face was among these. The search can miss a form's lowest cluster, and the slab, its mesh or a sheet's cell can be too small. A search of twice the effort from another seed, on 25 random pairs whose surface mostly stays intact, ended over 0.1 eV lower for 8 of 129 structures and as much higher for 1 (by at most 1.2 eV, or 11% of that one's binding against free atoms). It found 6 forms that the first hadn't, and missed 3. With a denser mesh (and a metal one layer thicker) or a wider sheet, the binding per atom of 12 clusters of four against free atoms moved by at most 0.09 eV (2%). Heaped less flat moved by at most 0.11 eV (10% of its mean size), but for one case whose new search missed the lowest heap, by 2.0 eV."], "members": [{"member": "Ag", "note": "Its own record lists doubts.", "r²SCAN+rVV10": 1.4, "RPBE": 0.95, "PBEsol": 1.4}, {"member": "Al", "r²SCAN+rVV10": 0.49, "RPBE": 0.67, "PBEsol": 0.58}, {"member": "Au", "note": "Its own record lists doubts.", "r²SCAN+rVV10": 0.95, "RPBE": 0.51, "PBEsol": 1.08}, {"member": "Co", "r²SCAN+rVV10": 2.01, "RPBE": 1.86}, {"member": "Cu", "r²SCAN+rVV10": 1.62, "RPBE": 1.37, "PBEsol": 1.57}, {"member": "Fe", "r²SCAN+rVV10": 2.01, "RPBE": 1.88}, {"member": "Ir", "r²SCAN+rVV10": 2.42, "RPBE": 2.21, "PBEsol": 2.49}, {"member": "Mg", "r²SCAN+rVV10": 0.69, "RPBE": 0.85, "PBEsol": 0.72}, {"member": "Mo", "r²SCAN+rVV10": 2.85, "RPBE": 2.68, "PBEsol": 2.8}, {"member": "Nb", "note": "Its own record lists doubts.", "r²SCAN+rVV10": 2.25, "RPBE": 2.2, "PBEsol": 2.25}, {"member": "Ni", "r²SCAN+rVV10": 1.61, "RPBE": 1.42}, {"member": "Pd", "note": "Its own record lists doubts.", "r²SCAN+rVV10": 1.28, "RPBE": 1.0, "PBEsol": 1.27}, {"member": "Pt", "note": "Its own record lists doubts.", "r²SCAN+rVV10": 1.49, "RPBE": 1.17, "PBEsol": 1.7}, {"member": "Rh", "r²SCAN+rVV10": 1.69, "RPBE": 1.51, "PBEsol": 1.78}, {"member": "Ru", "r²SCAN+rVV10": 2.5, "RPBE": 2.37, "PBEsol": 2.65}, {"member": "Ta", "note": "Its own record lists doubts.", "r²SCAN+rVV10": 2.88, "RPBE": 2.78, "PBEsol": 2.8}, {"member": "Ti", "r²SCAN+rVV10": 1.51, "RPBE": 1.63, "PBEsol": 1.58}, {"member": "W", "r²SCAN+rVV10": 3.71, "RPBE": 3.46, "PBEsol": 3.55}, {"member": "Zn", "note": "Its own record lists doubts.", "r²SCAN+rVV10": 1.06, "RPBE": 0.69, "PBEsol": 1.08}], "agreement": {"margin": 0.04, "RPBE against r²SCAN+rVV10": {"on_each_member's_sign": {"agree": 19, "disagree": 0}, "on_each_pair's_order": {"agree": 158, "disagree": 7, "too_close_to_tell": 6}, "mean_difference": -0.169, "mean_absolute_difference_as_percent_of_the_mean_size": 12.0, "mean_absolute_difference_in_changes_between_members_as_percent_of_their_mean_size": 21.7}, "PBEsol against r²SCAN+rVV10": {"on_each_member's_sign": {"agree": 16, "disagree": 0}, "on_each_pair's_order": {"agree": 115, "disagree": 1, "too_close_to_tell": 4}, "mean_difference": 0.0319, "mean_absolute_difference_as_percent_of_the_mean_size": 4.2, "mean_absolute_difference_in_changes_between_members_as_percent_of_their_mean_size": 10.6}}}]}